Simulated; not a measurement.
{"material": "P2₁/c MoO₂(010) on P-3m1 BaMg₂Sb₂(0001)", "family": "metals on semiconductors and insulators", "design": {"substrate": "BaMg2Sb2", "film": "MoO2", "fit": 1}, "method": "One abrupt interface between two stoichiometric slabs in vacuum, at 0 K, with the film strained to the substrate. Indices are on the axes of each space group's standard setting. Each crystal was relaxed beforehand in r²SCAN+rVV10 in VASP. The learned potential PET-MAD ranked its faces and endings, and with D3 chose the arrangement, and but for magnetic metals and some other magnets set the film's thinning and inner displacements and each slab's far face, which DFT holds as they are. r²SCAN+rVV10 in our DFT code (PAW, 480 eV, dipole correction) relaxed up to 6 Å on each side of the interface, and the same atoms of each slab alone, for up to three pairs of endings. The values are those of the pair with the highest work of separation less the cost of its two cuts, which is the potential's less what the bare slabs gain in DFT. Band edges are those of the unstrained bulk crystals in HSE06, plus any spin–orbit shift from r²SCAN in VASP, lined up by the atoms' potentials in each slab's middle, and followed to the interface along any field there.", "check_against_measurements": {"summary": "The barriers were compared with published measurements on 249 pairs, whatever face was measured and with a pair's two barriers related by its measured gap, and were 0.45 eV off for electrons and 0.53 for holes (root mean square), with the largest misses on wide gaps. Their differences between two substrates under one metal beat predicting none, though for electrons only narrowly without the gaps of over 5 eV, but those between two metals on one substrate didn't: they were 0.44 eV off against 0.38, though 70% of those measured at 0.2 eV or more had the right sign. The works were compared with those of 62 pairs, mostly from liquid drops on ceramics or glass and then raised by 28% (the median by which the solid metals' calculated surface energies exceed their liquids' measured surface tensions), and were 0.76 J/m² too high on average, most of all on nitrides, SiC and diamond, and their differences were worse than predicting none (1.04 against 0.54 J/m²). The dipole is unchecked. Where two metals' barriers were calculated to differ by 0.65 eV or more, the measured difference was typically a third of that, so a ranking of metals is the calculation's, and may not hold in real contacts. The 25 electron barriers that were calculated at 0.6 eV or less, with 1.5 eV or more for holes, were 0.5 eV too low on average. About a fifth of the library was added after this comparison: most of its magnets, ordered alloys and semimetals, every crystal of over 24 atoms, and those with Pr, Nd or a noble gas. Eleven electron barriers with those metals, seven of them Cr's, were then 0.77 eV off, or 0.43 without Cr on BN, which was 2.2 eV too low. Three more were stopped unfinished.", "properties": {"electron barrier": {"bar": "missed, with an error in a change of substrate of 0.63 eV, against a bar of 0.40 and 1.31 for predicting no change", "least_change_taken_as_resolved": "0.65 eV"}, "hole barrier": {"bar": "missed, with an error in a change of substrate of 0.80 eV, against a bar of 0.40 and 1.71 for predicting no change", "least_change_taken_as_resolved": "0.8 eV"}}, "failed": {"a barrier's change between two metals on one substrate": "an error of 0.44 eV, against a bar of 0.40 and 0.38 for predicting no change", "work of separation": "an error in a change of 1.04 J/m², against a bar of 0.45 and 0.54 for predicting no change"}}, "known_limit": "Against measurements of liquid metals on crystals with a gap, this method's works of separation did worse than predicting no change. They are those of ideal, clean faces, and can be many times the measured ones, above all on diamond, SiC and nitrides.", "warnings": ["MoO₂ is taken to have no magnetic order, and so has no spin here, whether or not r²SCAN would give it a moment.", "Nothing tests how far the two crystals would react in time, or whether this interface could be grown. Other faces, endings or oxygen contents can give very different values."], "caution": "Some of these results are doubtful; see the notes after them.", "substrate": {"formula": "BaMg2Sb2", "space_group": "P-3m1", "lattice_lengths_A": [4.776, 4.776, 8.149], "face": "(0001)", "cells_in_the_ending": 1, "outer_planes_before_relaxing": "Mg, Sb at 0.9 Å", "on_the_relaxed_bare_face": "each element's outermost atom lies at a depth of 0.0 Å for Mg, 0.5 Å for Sb and 2.8 Å for Ba", "hse06_gap_eV": 1.17, "r2scan_rvv10_gap_without_spin_orbit_coupling_eV": 1.16, "spin_orbit_coupling_included": true, "bare_ionisation_energy_eV": 4.18, "bare_electron_affinity_eV": 3.02}, "film": {"formula": "MoO2", "space_group": "P2_1/c", "lattice_lengths_A": [5.534, 4.865, 5.636], "face": "(010)", "cells_in_the_ending": 1, "outer_planes_before_relaxing": "O₂, Mo₂ at 1.1 Å, O₂ at 2.1 Å, O₂ at 2.5 Å", "on_the_relaxed_bare_face": "each element's outermost atom lies at a depth of 0.0 Å for O and 1.3 Å for Mo", "note": "The lattice lengths are the unstrained crystal's, and the bare levels the strained film's.", "bare_work_function_eV": 6.15}, "fit": "3 cells of MoO₂(010) on 4 of BaMg₂Sb₂(0001), with [10-1] along [11-20], in 79.0 Å² and 150 atoms; the film is strained by −0.1% and −2.2% in the plane and +1.4% along its normal", "values": {"electron_barrier_eV": 1.23, "hole_barrier_eV": -0.06, "work_of_separation_J_per_m2": 0.95, "shortest_distance_across_A": 1.97, "interface_dipole_eV": 1.9}, "standard_errors": {"electron_barrier_eV": 0.2, "hole_barrier_eV": 0.2, "interface_dipole_eV": 0.2}, "definitions": {"electron_barrier_eV": "The substrate's conduction edge less the Fermi level.", "hole_barrier_eV": "The Fermi level less the substrate's valence edge.", "work_of_separation_J_per_m2": "The energy to part the interface into two relaxed slabs, with the film still strained.", "shortest_distance_across_A": "The shortest distance between an atom of the substrate and one of the film.", "interface_dipole_eV": "How far joining raises the film's levels against the substrate's, from where a common vacuum level puts them.", "standard_errors": "Rough allowances for tied endings, a field in a slab, charge in r²SCAN's bands or a semimetal's gap on the k-mesh. They aren't statistical, and leave out the method's own error."}, "search": ["the learned potential PET-MAD, with D3's dispersion, relaxed 32 placings, and has a work of separation of 0.79 J/m² for this one", "BaMg₂Sb₂ ends, before relaxing and in one cell of its face, in Mg, Sb at 0.9 Å", "MoO₂ ends, before relaxing and in one cell of its face, in O₂, Mo₂ at 1.1 Å, O₂ at 2.1 Å, O₂ at 2.5 Å"], "other_endings": [], "bonding": "shortest distance across 1.97 Å (O–Mg, the film's atom first); contacts within 1.17 times their covalent radii and 0.7 Å of both atoms' shortest: O–Mg 7.6 per nm² at 1.97–2.18 Å, Mo–Sb 1.3 per nm² at 2.94 Å", "structure": {"cell_A": [[9.552, 0.0, 0.0], [-4.776, 8.272, 0.0], [0.0, 0.0, 50.4]], "symbols": "Mg Sb Ba Sb Mg Mg Sb Ba Sb Mg Mg Sb Ba Sb Mg Mg Sb Ba Sb Mg Mg Sb Ba Sb Mg Mg Sb Ba Sb Mg Mg Sb Ba Sb Mg Mg Sb Ba Sb Mg Mg Sb Ba Sb Mg Mg Sb Ba Sb Mg Mg Sb Ba Sb Mg Mg Sb Ba Sb Mg O O Mo Mo O O O O Mo Mo O O O O Mo Mo O O O O Mo Mo O O O O Mo Mo O O O O Mo Mo O O O O Mo Mo O O O O Mo Mo O O O O Mo Mo O O O O Mo Mo O O O O Mo Mo O O O O Mo Mo O O O O Mo Mo O O O O Mo Mo O O O O Mo Mo O O", "substrate_atoms": 60, "positions_from_the_learned_potential_A": [[2.38, 1.38, 6.97], [-0.0, 2.76, 7.51], [0.0, 0.0, 9.81], [2.39, 1.38, 11.99], [0.0, 2.76, 12.87], [2.39, 1.38, 14.89], [0.0, 2.76, 15.77], [0.0, 0.0, 17.96], [2.39, 1.38, 20.14], [0.0, 2.76, 21.02], [2.39, 1.38, 23.04], [0.0, 2.76, 23.92], [0.01, 0.01, 26.09], [2.45, 1.33, 28.03], [0.19, 2.63, 29.17], [-0.0, 5.52, 6.97], [-2.39, 6.89, 7.51], [-2.39, 4.14, 9.81], [0.0, 5.51, 11.99], [-2.39, 6.89, 12.87], [0.0, 5.51, 14.89], [-2.39, 6.89, 15.77], [-2.39, 4.14, 17.96], [0.0, 5.51, 20.14], [-2.39, 6.89, 21.02], [0.0, 5.51, 23.04], [-2.39, 6.89, 23.92], [-2.43, 4.22, 26.27], [-0.47, 5.67, 29.58], [-3.13, 6.93, 29.49], [7.16, 1.38, 6.97], [4.77, 2.76, 7.51], [4.78, 0.0, 9.81], [7.16, 1.38, 11.99], [4.78, 2.76, 12.87], [7.16, 1.38, 14.89], [4.78, 2.76, 15.77], [4.78, -0.0, 17.96], [7.16, 1.38, 20.14], [4.78, 2.76, 21.02], [7.16, 1.38, 23.04], [4.78, 2.76, 23.92], [0.08, 8.23, 26.24], [7.28, 1.4, 28.13], [4.81, 2.79, 28.88], [4.77, 5.52, 6.97], [2.39, 6.89, 7.51], [2.39, 4.14, 9.81], [4.78, 5.51, 11.99], [2.39, 6.89, 12.87], [4.78, 5.51, 14.89], [2.39, 6.89, 15.77], [2.39, 4.14, 17.96], [4.78, 5.51, 20.14], [2.39, 6.89, 21.02], [4.78, 5.51, 23.04], [2.39, 6.89, 23.92], [2.37, 4.07, 26.04], [4.47, 5.56, 28.05], [2.3, 7.04, 29.7], [0.51, 5.68, 43.43], [0.04, 2.86, 43.13], [5.4, 7.12, 42.07], [0.52, 1.41, 41.98], [-3.09, 5.59, 41.19], [6.56, 2.9, 41.11], [-0.65, 4.28, 40.72], [-0.79, 1.43, 40.65], [-1.82, 5.46, 39.61], [-1.71, 3.0, 39.56], [-2.76, 7.03, 38.66], [6.65, 4.19, 38.55], [-0.5, 5.58, 38.23], [-0.36, 2.89, 38.15], [-4.1, 7.14, 37.18], [0.53, 1.33, 37.1], [-3.17, 5.58, 36.15], [6.51, 2.89, 36.06], [-0.62, 4.27, 35.73], [-0.79, 1.43, 35.6], [-1.8, 5.45, 34.71], [-1.7, 3.0, 34.65], [-2.73, 7.04, 33.68], [6.67, 4.19, 33.55], [-0.53, 5.54, 33.16], [-0.43, 2.87, 33.09], [-4.08, 7.06, 32.43], [0.56, 1.32, 32.29], [5.96, 5.66, 31.17], [5.38, 2.81, 30.8], [0.51, 0.16, 43.43], [4.82, 5.62, 43.13], [5.4, 1.6, 42.07], [5.29, 4.16, 41.98], [6.46, 0.07, 41.19], [1.79, 5.66, 41.11], [4.12, 7.03, 40.72], [3.98, 4.19, 40.65], [2.95, 8.22, 39.61], [3.06, 5.76, 39.56], [6.79, 1.52, 38.66], [1.87, 6.95, 38.55], [9.05, 0.07, 38.23], [4.42, 5.65, 38.15], [5.45, 1.63, 37.18], [5.31, 4.08, 37.1], [6.37, 0.07, 36.19], [1.73, 5.64, 36.09], [4.1, 7.04, 35.73], [3.97, 4.2, 35.63], [2.87, 8.2, 34.75], [2.98, 5.75, 34.66], [6.76, 1.54, 33.67], [1.75, 6.96, 33.66], [8.87, 0.04, 33.11], [4.35, 5.62, 33.19], [5.49, 1.56, 32.3], [5.35, 4.1, 32.26], [6.22, 0.11, 31.18], [2.01, 5.7, 31.3], [5.28, 2.92, 43.43], [4.82, 0.1, 43.13], [0.62, 4.36, 42.07], [0.52, 6.92, 41.98], [1.68, 2.83, 41.19], [1.79, 0.15, 41.11], [4.12, 1.52, 40.72], [-0.79, 6.95, 40.65], [2.95, 2.7, 39.61], [3.06, 0.25, 39.56], [2.02, 4.27, 38.66], [1.87, 1.43, 38.55], [4.27, 2.82, 38.23], [4.42, 0.13, 38.15], [0.68, 4.38, 37.18], [0.53, 6.84, 37.1], [1.59, 2.82, 36.18], [1.74, 0.13, 36.06], [4.14, 1.53, 35.73], [-0.76, 6.97, 35.6], [2.91, 2.73, 34.73], [3.08, 0.27, 34.67], [1.95, 4.26, 33.67], [1.86, 1.44, 33.58], [4.19, 2.81, 33.18], [4.32, 0.16, 33.02], [0.7, 4.39, 32.14], [0.58, 6.81, 32.1], [0.98, 2.73, 30.99], [-3.93, 8.22, 30.87]], "relaxed_positions_A": [[2.38, 1.38, 6.97], [-0.0, 2.76, 7.51], [0.0, 0.0, 9.81], [2.39, 1.38, 11.99], [0.0, 2.76, 12.87], [2.39, 1.38, 14.89], [0.0, 2.76, 15.77], [0.0, 0.0, 17.96], [2.39, 1.38, 20.14], [0.0, 2.76, 21.02], [2.39, 1.38, 23.04], [0.0, 2.76, 23.92], [0.02, -0.0, 26.08], [2.47, 1.36, 28.11], [0.16, 2.77, 29.07], [-0.0, 5.52, 6.97], [-2.39, 6.89, 7.51], [-2.39, 4.14, 9.81], [0.0, 5.51, 11.99], [-2.39, 6.89, 12.87], [0.0, 5.51, 14.89], [-2.39, 6.89, 15.77], [-2.39, 4.14, 17.96], [0.0, 5.51, 20.14], [-2.39, 6.89, 21.02], [0.0, 5.51, 23.04], [-2.39, 6.89, 23.92], [-2.45, 4.23, 26.21], [-0.38, 5.82, 29.29], [-3.01, 6.95, 29.43], [7.16, 1.38, 6.97], [4.77, 2.76, 7.51], [4.78, 0.0, 9.81], [7.16, 1.38, 11.99], [4.78, 2.76, 12.87], [7.16, 1.38, 14.89], [4.78, 2.76, 15.77], [4.78, 0.0, 17.96], [7.16, 1.38, 20.14], [4.78, 2.76, 21.02], [7.16, 1.38, 23.04], [4.78, 2.76, 23.92], [0.08, 8.23, 26.2], [7.31, 1.43, 28.2], [4.84, 2.77, 28.91], [4.77, 5.52, 6.97], [2.39, 6.89, 7.51], [2.39, 4.14, 9.81], [4.78, 5.51, 11.99], [2.39, 6.89, 12.87], [4.78, 5.51, 14.89], [2.39, 6.89, 15.77], [2.39, 4.14, 17.96], [4.78, 5.51, 20.14], [2.39, 6.89, 21.02], [4.78, 5.51, 23.04], [2.39, 6.89, 23.92], [2.35, 4.09, 26.03], [4.46, 5.54, 28.14], [2.4, 6.98, 29.62], [0.63, 5.53, 43.33], [0.17, 2.72, 43.04], [5.52, 6.97, 41.97], [0.64, 1.26, 41.89], [-2.97, 5.44, 41.1], [6.69, 2.76, 41.01], [-0.53, 4.13, 40.62], [-0.67, 1.29, 40.55], [-1.7, 5.32, 39.52], [-1.59, 2.86, 39.46], [-2.63, 6.89, 38.56], [6.77, 4.05, 38.45], [-0.38, 5.44, 38.14], [-0.23, 2.75, 38.05], [-3.97, 7.0, 37.08], [0.66, 1.18, 37.01], [-3.05, 5.43, 36.08], [6.66, 2.75, 36.0], [-0.49, 4.12, 35.63], [-0.66, 1.29, 35.49], [-1.69, 5.31, 34.63], [-1.6, 2.87, 34.58], [-2.63, 6.86, 33.61], [6.73, 4.06, 33.52], [-0.45, 5.38, 33.05], [-0.4, 2.75, 32.97], [-3.98, 6.8, 32.35], [0.66, 1.27, 32.22], [6.05, 5.54, 30.95], [5.53, 2.65, 30.78], [0.63, 0.02, 43.33], [4.94, 5.47, 43.04], [5.52, 1.46, 41.97], [5.42, 4.02, 41.89], [6.58, -0.07, 41.1], [1.91, 5.52, 41.01], [4.25, 6.89, 40.62], [4.11, 4.04, 40.55], [3.08, 8.07, 39.52], [3.19, 5.62, 39.46], [6.92, 1.37, 38.56], [1.99, 6.8, 38.45], [9.17, -0.08, 38.14], [4.54, 5.5, 38.05], [5.58, 1.48, 37.08], [5.44, 3.94, 37.01], [6.5, -0.08, 36.09], [1.87, 5.5, 36.02], [4.24, 6.9, 35.61], [4.11, 4.05, 35.51], [3.01, 8.07, 34.61], [3.08, 5.65, 34.58], [6.85, 1.39, 33.6], [1.84, 6.84, 33.57], [9.01, -0.13, 32.94], [4.32, 5.48, 33.02], [5.64, 1.37, 32.19], [5.44, 4.08, 32.18], [6.43, -0.03, 31.17], [2.08, 5.5, 31.19], [5.41, 2.78, 43.33], [4.94, -0.04, 43.04], [0.74, 4.21, 41.97], [0.64, 6.78, 41.89], [1.81, 2.69, 41.1], [1.91, 0.0, 41.01], [4.25, 1.37, 40.62], [-0.67, 6.8, 40.55], [3.08, 2.56, 39.52], [3.19, 0.1, 39.46], [2.14, 4.13, 38.56], [1.99, 1.29, 38.45], [4.4, 2.68, 38.14], [4.54, -0.01, 38.05], [0.8, 4.24, 37.08], [0.66, 6.7, 37.01], [1.73, 2.67, 36.08], [1.88, -0.0, 35.97], [4.3, 1.38, 35.61], [-0.64, 6.83, 35.5], [3.07, 2.58, 34.62], [3.2, 0.13, 34.56], [2.04, 4.1, 33.64], [1.97, 1.32, 33.46], [4.29, 2.67, 33.01], [4.4, 0.01, 32.86], [0.86, 4.24, 32.15], [0.63, 6.61, 31.94], [0.93, 2.68, 30.88], [-3.8, 8.12, 30.9]], "largest_force_eV_per_A": 0.066}, "notes_on_the_results": {"warnings": ["The Fermi level has reached r²SCAN's own valence band, whose carriers hold it back, so the barriers are less sure. The edges are read just behind the relaxed atoms.", "A negative barrier's size isn't reliable, since the edges were corrected after the charge had settled, and the k-mesh misses the band's extremum. It means that there is little or no barrier, and that the other is about the gap."]}, "run_times": ["structure search with the learned potential PET-MAD and D3 (150 atoms): 254 s on 16 vCPUs (Intel Xeon).", "r²SCAN+rVV10 potentials and edges of a bulk crystal in our DFT code (5 atoms): 6 s on 16 vCPUs (AMD EPYC).", "HSE06 band edges of a bulk crystal in our DFT code (5 atoms): 8 s on 16 vCPUs (AMD EPYC).", "r²SCAN+rVV10 relaxation of a slab in our DFT code, 3 runs (60 to 150 atoms): 44 to 1,293 s each on 16 vCPUs (Intel Xeon).", "r²SCAN+rVV10 single point of a slab in our DFT code, 3 runs (60 to 150 atoms): 146 to 1,059 s each on 16 vCPUs (Intel Xeon)."]}